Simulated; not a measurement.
{"property": "nucleation of a metal on a surface: a small cluster, flat against heaped", "metal": "Rh", "atoms": 6, "substrate": "β-Si₃N₄(10-10) with 4.5 NH₂ and 4.5 NH per nm²", "series": ["Rh clusters on β-Si₃N₄(10-10) with 4.5 NH₂ and 4.5 NH per nm², by the number of atoms", "Clusters of 6 atoms on β-Si₃N₄(10-10) with 4.5 NH₂ and 4.5 NH per nm², by the metal", "Clusters of 6 Rh atoms, by the substrate"], "slab": "The slab was cut from the bulk crystal, with six planes of Si. Its lowest layers are held at the bulk's places, and their cut bonds are capped with H. Its top was annealed with the learned potential PET-MAD-S 1.6, and r²SCAN+rVV10 then chose among several forms. Its cell has 120 atoms.", "method": "Plane-wave PAW DFT, with a dipole correction, a 2×2 k-mesh and 0.03 eV of Gaussian smearing, from which the energies are extrapolated to none. r²SCAN+rVV10 (cutoff 510 eV) chose the structures. PBEsol (510 eV) and rev-vdW-DF2 (510 eV) relaxed those again wherever they give a value, with no wider search. All are on r²SCAN+rVV10's lattice. HSE06+D3(BJ) (510 eV) gives single points on r²SCAN+rVV10's structures. In the DFT code each final energy had a search for lower electronic states with collinear spins, which doesn't try every magnetic order. There is no spin–orbit, zero-point or thermal term, and no vibrations were calculated. The free atom is in each method's lowest state, which needn't be the real atom's.", "search": "The learned potentials PET-MAD-S v1.6.0 and PET-OMat-S v1.0.0 (with D3) and a third one relaxed 578 random, grown and altered starts, some of them as deep as the lone adatom, and any that split or came within 4.3 Å of its periodic image was dropped. r²SCAN+rVV10 at 450 eV on a 1×1 k-mesh shifted off Γ began to relax 47 of their low structures, and went on with 7, of which 5 had the full settings. A potential also chose some of the relaxations' steps, but every structure here ends on DFT's own forces (at most 0.06 eV/Å, or 0.08 in the other relaxed methods). HSE06+D3(BJ)'s values for the heaped cluster of 6 are from another structure, which another search had chosen, and which is 0.16 eV lower in that method. PBEsol's values for the heaped cluster of 6 are from another structure, which another search had chosen, and which is 0.21 eV lower in that method.", "definitions": "A cluster is heaped if an atom sits on top of others, or stands over 1.2 Å above one and clearly further from the slab, so an upright one counts. Any other is called flat, and can be tilted, puckered or even three-dimensional. Either may be a saddle. One under which a bond of the slab has parted counts apart, as reacted. Reactions, alloying and defects weren't searched for. But for their difference, the energies are of the lower of flat and heaped, and a positive binding is a gain.", "known_errors": "This method missed our own marks against measurements. In r²SCAN+rVV10, dimers' binding on metals had a median error of 47% (0.09 eV; always guessing the measured median gives 34%), too strong in 6 of 14, with the right sign in 10 of 11 changes over 0.1 eV. Lone atoms' binding, nearly all on metals, had a median error of 26% (0.53 eV; always guessing the measured median gives 15%), too strong in 21 of 26, with the right sign in 48 of 62 changes over 0.1 eV. Whether the flat cluster of six is the lower gave the observed wetting in 50 of 59 pairs, and wrongly said 'wets' in 9 and 'does not wet' in 0, while guessing that metals alone are wetted gets 50. No nitride, silica or passivated face was among these. A search of twice the effort from another seed, on 25 random pairs of this sort, ended over 0.1 eV lower for 8 of 129 structures and as much higher for 1 (by at most 1.2 eV, or 11% of that one's binding against free atoms). It found 6 forms that the first hadn't, and missed 3. With a denser mesh (and a metal one layer thicker) or a wider sheet, the binding per atom of 12 clusters of four against free atoms moved by at most 0.09 eV (2%). Heaped less flat moved by at most 0.11 eV (10% of its mean size), but for one case whose new search missed the lowest heap, by 2.0 eV.", "doubts": ["Some of these results are doubtful; see the notes after them."], "energies_eV": {"heaped less flat, for the whole cluster (positive if flat is lower)": {"r²SCAN+rVV10": -2.16, "PBEsol": -2.79, "rev-vdW-DF2": -2.09, "HSE06+D3(BJ)": -2.57}, "binding per atom, against lone adatoms": {"r²SCAN+rVV10": 1.56, "PBEsol": 1.51, "rev-vdW-DF2": 1.65, "HSE06+D3(BJ)": 1.13}, "binding of the last atom, against a lone adatom": {"r²SCAN+rVV10": 2.2, "PBEsol": 2.31, "rev-vdW-DF2": 2.3}, "energy per atom over the bulk metal": {"r²SCAN+rVV10": 2.21, "PBEsol": 2.21, "rev-vdW-DF2": 2.12}, "binding per atom, against free atoms": {"r²SCAN+rVV10": 3.58, "PBEsol": 4.47, "rev-vdW-DF2": 3.99, "HSE06+D3(BJ)": 3.05}, "binding against two clusters, of 4 and 2 atoms": {"r²SCAN+rVV10": 3.41, "PBEsol": 3.32, "rev-vdW-DF2": 3.22, "HSE06+D3(BJ)": 2.66}, "binding against two clusters, of 3 and 3 atoms": {"r²SCAN+rVV10": 3.83, "PBEsol": 4.42, "rev-vdW-DF2": 4.18}}, "agreement_on_the_sign": {"heaped less flat, for the whole cluster (positive if flat is lower)": "all 4 methods agree", "binding per atom, against lone adatoms": "all 4 methods agree"}, "structures_in_r²SCAN+rVV10": {"surface_cell_ang": [[11.56, 0.0], [-1.57, 11.45]], "flat": {"shape": "three-dimensional", "raised_atoms": 0, "distances_between_neighbours_ang": [2.33, 2.34, 2.34, 2.34, 2.35, 2.36, 2.39, 3.2, 3.24], "each_atom's_nearest_in_the_slab_ang": ["H 2.12", "N 2.28", "N 2.13", "H 2.76", "N 2.15", "H 2.70"], "heights_over_the_clean_slab's_highest_atom_but_H_ang": [0.77, 0.66, 1.28, 1.45, 0.95, 1.34], "largest_move_of_a_slab_atom_but_H_ang": 0.45, "bader_charge_e": -0.21, "atoms'_Hirshfeld_moments_muB": [0.7, 0.8, 0.9, 1.1, 0.9, 1.4], "moment_of_the_cell_muB": 6.0, "highest_filled_and_lowest_empty_level_on_the_mesh_from_the_vacuum_eV": [-4.17, -3.75], "binding_within_the_cluster_lifted_off_and_frozen_eV": 15.2, "binding_of_that_frozen_cluster_to_the_slab_eV": 4.09, "distance_to_its_periodic_image_ang": 6.5, "atoms_from_its_middle_ang": ["Rh -0.29 -1.04 -0.31", "Rh 0.37 1.18 -0.41", "Rh 2.53 0.47 0.20", "Rh 1.83 -1.76 0.38", "Rh -2.57 -0.53 -0.13", "Rh -1.87 1.68 0.26"], "nearest_slab_atoms_ang": ["H -0.14 -0.63 -2.38", "N 3.75 1.71 -1.00", "N -3.63 -2.19 -1.01", "N 1.14 3.23 -1.07", "H 4.69 1.38 -0.78", "H -3.15 -3.05 -0.70", "H -4.59 -2.16 -0.67", "H 0.33 3.82 -0.80", "H 3.71 2.68 -0.69", "H -2.21 1.19 -2.37", "H 4.72 -0.89 -0.72", "H 1.80 -2.28 -2.33", "H -1.03 -3.71 -0.48", "H 1.90 3.53 -0.47", "H -5.36 -0.13 -0.43", "H -1.76 4.63 -0.75", "N -0.17 -0.42 -3.39", "Si -3.59 -2.15 -2.78", "N 0.33 2.38 -3.54"]}, "heaped": {"shape": "three-dimensional", "raised_atoms": 2, "distances_between_neighbours_ang": [2.34, 2.42, 2.44, 2.46, 2.48, 2.48, 2.49, 2.51, 2.52, 2.9, 3.09], "each_atom's_nearest_in_the_slab_ang": ["N 2.18, N 2.23, H 2.38, N 2.46", "N 2.17, Si 2.23, N 2.23", "N 2.21", "H 4.41", "H 2.68, H 2.87", "N 2.28"], "heights_over_the_clean_slab's_highest_atom_but_H_ang": [-0.8, 0.48, 0.68, 2.26, 0.98, 0.77], "largest_move_of_a_slab_atom_but_H_ang": 1.43, "bader_charge_e": -0.39, "atoms'_Hirshfeld_moments_muB": [0.0, 0.0, 0.2, 0.9, 0.4, 0.5], "moment_of_the_cell_muB": 2.0, "highest_filled_and_lowest_empty_level_on_the_mesh_from_the_vacuum_eV": [-3.09, -2.65], "binding_within_the_cluster_lifted_off_and_frozen_eV": 16.28, "binding_of_that_frozen_cluster_to_the_slab_eV": 5.17, "distance_to_its_periodic_image_ang": 8.3, "atoms_from_its_middle_ang": ["Rh -0.35 -0.19 -1.53", "Rh 1.88 1.17 -0.25", "Rh -0.55 1.79 -0.05", "Rh -0.68 0.07 1.53", "Rh 1.07 -1.13 0.25", "Rh -1.37 -1.72 0.04"], "nearest_slab_atoms_ang": ["N 2.79 3.11 -0.60", "N -1.87 0.32 -3.00", "N -0.44 3.90 -0.69", "Si 2.00 2.31 -2.15", "N 0.39 -1.69 -3.00", "N 3.90 0.34 -0.67", "N -2.93 -3.24 -0.66", "H 0.79 -2.18 -2.20", "N 0.88 1.14 -3.19", "H -2.54 0.80 -2.40", "H 3.83 -0.60 -0.29", "H 3.78 3.03 -0.40", "H 0.34 4.30 -0.17", "H 2.38 3.80 0.01", "H -1.28 4.40 -0.36", "H -2.68 -4.10 -0.19", "H -3.82 -2.89 -0.30", "Si -0.74 1.50 -3.65", "Si 1.44 -0.44 -3.62", "H 4.63 0.82 -0.16", "Si 4.07 0.40 -2.44", "H -0.70 -4.87 -0.10", "N 3.56 1.94 -2.93", "Si -0.28 4.17 -2.43", "Si -3.04 -3.38 -2.41"]}}, "states_in_HSE06+D3(BJ)": {"flat": {"moment_of_the_cell_muB": 8.0, "highest_filled_and_lowest_empty_level_on_the_mesh_from_the_vacuum_eV": [-4.36, -2.96]}, "heaped": {"moment_of_the_cell_muB": 0.0, "highest_filled_and_lowest_empty_level_on_the_mesh_from_the_vacuum_eV": [-3.73, -2.16]}, "clean slab": {"band_edges_from_the_vacuum_on_a_2x2_mesh_through_Gamma_eV": [-5.44, -0.76]}, "D3's_part_of_heaped_less_flat_which_can_jump_with_coordination_eV": -0.24}, "lone_adatom": {"binding_against_the_free_atom_eV": {"r²SCAN+rVV10": 2.02, "PBEsol": 2.96, "rev-vdW-DF2": 2.34, "HSE06+D3(BJ)": 1.92}, "in_r²SCAN+rVV10": {"each_atom's_nearest_in_the_slab_ang": ["N 2.17, N 2.19, H 2.21, N 2.30, Si 2.46, H 2.49"], "heights_over_the_clean_slab's_highest_atom_but_H_ang": [-0.72], "largest_move_of_a_slab_atom_but_H_ang": 0.45, "bader_charge_e": -0.09, "atoms'_Hirshfeld_moments_muB": [0.8], "moment_of_the_cell_muB": 1.0, "highest_filled_and_lowest_empty_level_on_the_mesh_from_the_vacuum_eV": [-3.17, -1.4]}}, "free_atom's_unpaired_electrons": {"r²SCAN+rVV10": 3.0, "PBEsol": 3.0, "rev-vdW-DF2": 3.0, "HSE06+D3(BJ)": 3.0}, "bulk_metal_cohesive_energy_eV": {"r²SCAN+rVV10": 5.79, "PBEsol": 6.67, "rev-vdW-DF2": 6.11}, "clean_slab_in_r²SCAN+rVV10": {"band_edges_from_the_vacuum_on_a_2x2_mesh_through_Gamma_eV": [-4.8, -0.71]}, "other_runs": "Those of the lone adatom, the clean slab and the other references are in this pair's record of two atoms, and each smaller cluster's in its own.", "notes_on_the_results": {"doubts": ["The lone adatom lies 0.7 Å below the slab's highest atom but H, and so in the surface or a hollow of it.", "Under the flat cluster of 5, a slab atom over 4.5 Å away moved by 1.3 Å, so its energy may include a change of the surface itself.", "Under the heaped cluster of 5, a slab atom over 4.5 Å away moved by 0.9 Å, so its energy may include a change of the surface itself.", "An atom of the heaped cluster of 5 lies 0.8 Å below the slab's highest atom but H, and so in the surface or a hollow of it.", "Under the heaped cluster, a slab atom over 4.5 Å away moved by 1.1 Å, so its energy may include a change of the surface itself.", "An atom of the heaped cluster lies 0.8 Å below the slab's highest atom but H, and so in the surface or a hollow of it.", "The flat cluster rests on top of the surface's caps, 1.5 Å higher than the foot of the heaped one, which reaches between them, so heaped less flat isn't a preference of shape. Starts at the lone adatom's depth left no lower intact flat one, though a flat one between them may have been missed."]}, "run_times": ["relaxations with a learned potential, and not DFT, 5 runs (126 atoms): 1 to 46 s each on one shared H100.", "search for a cluster's structures on the learned potential PET-MAD-S v1.6.0 (126 atoms): 1,138 s on 8 vCPUs (AMD EPYC).", "search for a cluster's structures on the learned potential PET-OMat-S v1.0.0 (126 atoms): 783 s on 8 vCPUs (AMD EPYC).", "r²SCAN+rVV10 points of a first look at a cluster, in the DFT code, 9 runs (126 atoms): 149 to 376 s each on 8 vCPUs (AMD EPYC, Intel Xeon).", "r²SCAN+rVV10 points of a first look at a cluster (first steps chosen on PET-MAD-S v1.6.0, corrected to them), in the DFT code, 9 runs (126 atoms): 188 to 732 s each on 8 vCPUs (AMD EPYC, Intel Xeon).", "r²SCAN+rVV10 points of a first look at a cluster (first steps chosen on PET-OMat-S v1.0.0, corrected to them), in the DFT code, 10 runs (126 atoms): 165 to 529 s each on 8 vCPUs (AMD EPYC, Intel Xeon).", "r²SCAN+rVV10 points that relax a cluster, in the DFT code, 5 runs (126 atoms): 231 to 350 s each on 8 vCPUs (AMD EPYC, Intel Xeon).", "r²SCAN+rVV10 points that relax a cluster, with the search for lower states, in the DFT code, 4 runs (126 atoms): 1,028 to 4,633 s each on 16 vCPUs (AMD EPYC, Intel Xeon).", "search for a cluster's structures at the lone adatom's depth, on the learned potential PET-MAD-S v1.6.0, 3 runs (126 atoms): 357 to 493 s each on 16 vCPUs (AMD EPYC, Intel Xeon).", "search for a cluster's structures at the lone adatom's depth, on the learned potential PET-OMat-S v1.0.0, 3 runs (126 atoms): 204 to 355 s each on 16 vCPUs (AMD EPYC).", "r²SCAN+rVV10 points of a first look at a cluster (first steps chosen on PET-MAD-S v1.6.0, corrected to them), in the DFT code, 10 runs (126 atoms): 23 to 42 s each on one H100.", "r²SCAN+rVV10 points of a first look at a cluster (first steps chosen on PET-OMat-S v1.0.0, corrected to them), in the DFT code, 9 runs (126 atoms): 22 to 42 s each on one H100.", "r²SCAN+rVV10 points that relax a cluster (first steps chosen on PET-MAD-S v1.6.0, corrected to them), in the DFT code (126 atoms): 26 s on one H100.", "r²SCAN+rVV10 points that relax a cluster (first steps chosen on PET-OMat-S v1.0.0, corrected to them), in the DFT code (126 atoms): 17 s on one H100.", "r²SCAN+rVV10 points that relax a cluster, with the search for lower states (first steps chosen on PET-MAD-S v1.6.0, corrected to them), in the DFT code (126 atoms): 46 s on one H100.", "PBEsol points that relax a cluster, with the search for lower states, in the DFT code, 2 runs (126 atoms): 588 to 1,525 s each on 16 vCPUs (Intel Xeon).", "rev-vdW-DF2 points that relax a cluster, with the search for lower states, in the DFT code (126 atoms): 1,691 s on 16 vCPUs (Intel Xeon).", "HSE06+D3(BJ) single point of a cluster on its slab, with the search for lower states, in the DFT code (126 atoms): 16,485 s on 32 vCPUs (Intel Xeon).", "r²SCAN+rVV10 single points of a cluster lifted off its slab, with the search for lower states, in the DFT code (6 atoms): 519 s on 8 vCPUs (AMD EPYC).", "PBEsol points that relax a cluster, with the search for lower states (first steps chosen on PET-MAD-S v1.6.0, corrected to them), in the DFT code (126 atoms): 54 s on one H100.", "rev-vdW-DF2 points that relax a cluster, with the search for lower states (first steps chosen on PET-MAD-S v1.6.0, corrected to them), in the DFT code (126 atoms): 35 s on one H100.", "HSE06+D3(BJ) single point of a cluster on its slab, with the search for lower states, in the DFT code (126 atoms): 178 s on one H100.", "r²SCAN+rVV10 single points of a cluster lifted off its slab, with the search for lower states, in the DFT code (6 atoms): 26 s on one H100."]}